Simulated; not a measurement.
{"material": "Pmmn Cu₃Sn(100) on R-3m RbErS₂(10-14)", "family": "metals on semiconductors and insulators", "design": {"substrate": "RbErS2", "film": "Cu3Sn", "fit": 1}, "method": "One abrupt interface between two stoichiometric slabs in vacuum, at 0 K, with the film strained to the substrate. Indices are on the axes of each space group's standard setting. Each crystal was relaxed beforehand in r²SCAN+rVV10 in VASP. The learned potential PET-MAD ranked its faces and endings, and with D3 chose the arrangement, and but for magnetic metals and some other magnets set the film's thinning and inner displacements and each slab's far face, which DFT holds as they are. r²SCAN+rVV10 in our DFT code (PAW, 480 eV, dipole correction) relaxed up to 6 Å on each side of the interface, and the same atoms of each slab alone, for up to three pairs of endings. The values are those of the pair with the highest work of separation less the cost of its two cuts, which is the potential's less what the bare slabs gain in DFT. Band edges are those of the unstrained bulk crystals in HSE06, plus any spin–orbit shift from r²SCAN in VASP, lined up by the atoms' potentials in each slab's middle, and followed to the interface along any field there.", "check_against_measurements": {"summary": "The barriers were compared with published measurements on 249 pairs, whatever face was measured and with a pair's two barriers related by its measured gap, and were 0.45 eV off for electrons and 0.53 for holes (root mean square), with the largest misses on wide gaps. Their differences between two substrates under one metal beat predicting none, though for electrons only narrowly without the gaps of over 5 eV, but those between two metals on one substrate didn't: they were 0.44 eV off against 0.38, though 70% of those measured at 0.2 eV or more had the right sign. The works were compared with those of 62 pairs, mostly from liquid drops on ceramics or glass and then raised by 28% (the median by which the solid metals' calculated surface energies exceed their liquids' measured surface tensions), and were 0.76 J/m² too high on average, most of all on nitrides, SiC and diamond, and their differences were worse than predicting none (1.04 against 0.54 J/m²). The dipole is unchecked. Where two metals' barriers were calculated to differ by 0.65 eV or more, the measured difference was typically a third of that, so a ranking of metals is the calculation's, and may not hold in real contacts. The 25 electron barriers that were calculated at 0.6 eV or less, with 1.5 eV or more for holes, were 0.5 eV too low on average. About a fifth of the library was added after this comparison: most of its magnets, ordered alloys and semimetals, every crystal of over 24 atoms, and those with Pr, Nd or a noble gas. Eleven electron barriers with those metals, seven of them Cr's, were then 0.77 eV off, or 0.43 without Cr on BN, which was 2.2 eV too low. Three more were stopped unfinished.", "properties": {"electron barrier": {"bar": "missed, with an error in a change of substrate of 0.63 eV, against a bar of 0.40 and 1.31 for predicting no change", "least_change_taken_as_resolved": "0.65 eV"}, "hole barrier": {"bar": "missed, with an error in a change of substrate of 0.80 eV, against a bar of 0.40 and 1.71 for predicting no change", "least_change_taken_as_resolved": "0.8 eV"}}, "failed": {"a barrier's change between two metals on one substrate": "an error of 0.44 eV, against a bar of 0.40 and 0.38 for predicting no change", "work of separation": "an error in a change of 1.04 J/m², against a bar of 0.45 and 0.54 for predicting no change"}}, "known_limit": "Against measurements of liquid metals on crystals with a gap, this method's works of separation did worse than predicting no change. They are those of ideal, clean faces, and can be many times the measured ones, above all on diamond, SiC and nitrides. Where our DFT code holds a lanthanide's 4f shell in the core, it uses pslibrary's PAW files with an added f projector. That projector was set by agreement with VASP, so a repeat in VASP isn't wholly independent.", "warnings": ["The 4f electrons of Er are held in the core, as for a trivalent atom, by pslibrary's PAW files with an added f projector that was set by agreement with VASP.", "Nothing tests how far the two crystals would react in time, or whether this interface could be grown. Other faces, endings or oxygen contents can give very different values."], "substrate": {"formula": "RbErS2", "space_group": "R-3m", "lattice_lengths_A": [3.999, 3.999, 22.825], "face": "(10-14)", "cells_in_the_ending": 1, "outer_planes_before_relaxing": "RbErS, S at 0.5 Å, RbErS at 3.1 Å", "on_the_relaxed_bare_face": "each element's outermost atom lies at a depth of 0.0 Å for Rb, 0.1 Å for S and 0.5 Å for Er", "hse06_gap_eV": 3.16, "r2scan_rvv10_gap_without_spin_orbit_coupling_eV": 2.63, "spin_orbit_coupling_included": true, "bare_ionisation_energy_eV": 5.13, "bare_electron_affinity_eV": 1.96}, "film": {"formula": "Cu3Sn", "space_group": "Pmmn", "lattice_lengths_A": [4.282, 5.459, 4.757], "face": "(100)", "cells_in_the_ending": 1, "outer_planes_before_relaxing": "Cu₃Sn, Cu₃Sn at 2.1 Å", "on_the_relaxed_bare_face": "each element's outermost atom lies at a depth of 0.0 Å for Sn and 0.3 Å for Cu", "note": "The lattice lengths are the unstrained crystal's, and the bare levels the strained film's.", "bare_work_function_eV": 4.73}, "fit": "4 cells of Cu₃Sn(100) on 3 of RbErS₂(10-14), with [001] along [3-2-1-1], in 106.8 Å² and 180 atoms; the film is strained by +2.6% and +0.2% in the plane and −1.1% along its normal", "values": {"electron_barrier_eV": 1.14, "hole_barrier_eV": 2.03, "work_of_separation_J_per_m2": 0.59, "shortest_distance_across_A": 2.35, "interface_dipole_eV": 1.63}, "standard_errors": {}, "definitions": {"electron_barrier_eV": "The substrate's conduction edge less the Fermi level.", "hole_barrier_eV": "The Fermi level less the substrate's valence edge.", "work_of_separation_J_per_m2": "The energy to part the interface into two relaxed slabs, with the film still strained.", "shortest_distance_across_A": "The shortest distance between an atom of the substrate and one of the film.", "interface_dipole_eV": "How far joining raises the film's levels against the substrate's, from where a common vacuum level puts them."}, "search": ["the learned potential PET-MAD, with D3's dispersion, relaxed 32 placings, and has a work of separation of 0.70 J/m² for this one", "RbErS₂ ends, before relaxing and in one cell of its face, in RbErS, S at 0.5 Å, RbErS at 3.1 Å", "Cu₃Sn ends, before relaxing and in one cell of its face, in Cu₃Sn, Cu₃Sn at 2.1 Å", "the potential has no spin, and was given Y in place of Er"], "other_endings": [], "bonding": "shortest distance across 2.35 Å (Cu–S, the film's atom first); contacts within 1.17 times their covalent radii and 0.7 Å of both atoms' shortest: Cu–S 2.8 per nm² at 2.35–2.55 Å, Sn–S 0.9 per nm² at 2.66 Å, Cu–Er 3.7 per nm² at 3.08–3.71 Å, Sn–Er 0.9 per nm² at 3.13 Å, Cu–Rb 5.6 per nm² at 3.32–3.78 Å, Sn–Rb 2.8 per nm² at 3.50–3.89 Å", "structure": {"cell_A": [[3.999, 8.9, 0.0], [-7.999, 8.9, 0.0], [0.0, 0.0, 46.08]], "symbols": "S Rb Er S S Rb Er S S Rb Er S S Rb Er S S Rb Er S S Rb Er S S Rb Er S S Rb Er S S Rb Er S S Rb Er S S Rb Er S S Rb Er S S Rb Er S S Rb Er S S Rb Er S S Rb Er S S Rb Er S S Rb Er S S Rb Er S S Rb Er S S Rb Er S Cu Cu Cu Sn Cu Cu Cu Sn Cu Cu Cu Sn Cu Cu Cu Sn Cu Cu Cu Sn Cu Cu Cu Sn Cu Cu Cu Sn Cu Cu Cu Sn Cu Cu Cu Sn Cu Cu Cu Sn Cu Cu Cu Sn Cu Cu Cu Sn Cu Cu Cu Sn Cu Cu Cu Sn Cu Cu Cu Sn Cu Cu Cu Sn Cu Cu Cu Sn Cu Cu Cu Sn Cu Cu Cu Sn Cu Cu Cu Sn Cu Cu Cu Sn Cu Cu Cu Sn Cu Cu Cu Sn Cu Cu Cu Sn", "substrate_atoms": 84, "positions_from_the_learned_potential_A": [[-2.0, 9.52, 7.15], [-3.99, 6.87, 7.1], [-0.0, 11.25, 7.59], [-2.0, 13.17, 7.58], [-4.0, 11.35, 10.24], [-6.0, 8.73, 10.33], [-2.0, 13.26, 10.34], [-4.0, 6.2, 10.55], [-2.0, 13.21, 13.13], [-0.0, 10.61, 13.36], [-4.0, 6.16, 13.36], [-6.0, 8.01, 13.59], [-4.0, 15.01, 16.09], [-2.0, 12.41, 16.32], [-6.0, 7.96, 16.32], [-0.0, 9.81, 16.55], [-6.0, 7.91, 19.05], [-4.0, 5.31, 19.28], [-0.0, 9.76, 19.28], [-2.0, 11.6, 19.51], [-4.0, 9.7, 22.06], [-6.01, 7.11, 22.16], [-2.0, 11.58, 22.26], [-3.97, 4.54, 22.52], [-2.0, 11.49, 24.98], [-4.03, 8.91, 25.21], [-3.98, 13.34, 25.32], [-1.94, 15.19, 25.19], [-6.0, 9.52, 7.15], [-3.99, 15.77, 7.1], [-4.0, 11.25, 7.59], [-6.0, 13.17, 7.58], [0.0, 2.45, 10.24], [2.0, 8.73, 10.33], [-6.0, 13.26, 10.34], [-4.0, 15.1, 10.55], [-6.0, 13.21, 13.13], [-4.0, 10.61, 13.36], [-4.0, 15.06, 13.36], [2.0, 8.01, 13.59], [0.0, 6.11, 16.09], [-6.0, 12.41, 16.32], [2.0, 7.96, 16.32], [-4.0, 9.81, 16.55], [2.0, 7.91, 19.05], [-4.0, 14.21, 19.28], [-4.0, 9.76, 19.28], [-6.0, 11.6, 19.51], [0.01, 0.8, 22.07], [2.03, 7.13, 22.36], [-5.99, 11.56, 22.29], [-4.02, 13.44, 22.55], [-5.98, 11.51, 25.09], [-7.96, 8.94, 25.34], [0.02, 4.43, 25.24], [1.99, 6.25, 25.64], [2.0, 9.52, 7.15], [0.01, 6.87, 7.1], [-0.0, 2.35, 7.59], [-2.0, 4.27, 7.58], [0.0, 11.35, 10.24], [-2.0, 8.73, 10.33], [-2.0, 4.36, 10.34], [-0.0, 6.2, 10.55], [-2.0, 4.31, 13.13], [-0.0, 1.71, 13.36], [-0.0, 6.16, 13.36], [-2.0, 8.01, 13.59], [-4.0, 6.11, 16.09], [-2.0, 3.51, 16.32], [-2.0, 7.96, 16.32], [-0.0, 0.91, 16.55], [-2.0, 7.91, 19.05], [-0.0, 5.31, 19.28], [-0.0, 0.86, 19.28], [-2.0, 2.7, 19.51], [-0.01, 9.69, 22.05], [-2.02, 7.13, 22.33], [-2.0, 2.65, 22.28], [-0.01, 4.57, 22.53], [-2.0, 2.58, 25.01], [-0.1, 8.93, 25.18], [-0.0, 13.27, 25.27], [-2.01, 6.22, 26.03], [-2.75, 12.4, 38.66], [-0.55, 13.78, 38.66], [-2.2, 3.82, 38.66], [-0.37, 11.04, 38.98], [-3.05, 5.08, 36.61], [-1.2, 12.39, 36.63], [1.2, 11.33, 36.63], [-5.5, 6.31, 36.65], [-2.76, 12.39, 34.55], [-0.6, 13.8, 34.54], [-2.15, 3.81, 34.54], [-0.37, 11.04, 34.49], [-3.09, 4.99, 32.41], [-1.25, 12.47, 32.42], [1.29, 11.35, 32.42], [-5.5, 6.32, 32.46], [-2.74, 12.3, 30.35], [-0.61, 13.88, 30.32], [-2.14, 3.88, 30.27], [-0.34, 11.05, 30.3], [-3.07, 5.15, 28.07], [-1.14, 12.57, 28.21], [1.22, 11.43, 28.16], [-5.57, 6.38, 27.84], [-4.75, 7.95, 38.66], [-2.55, 9.33, 38.66], [-0.2, 8.27, 38.66], [-2.37, 6.59, 38.98], [-1.05, 9.53, 36.61], [-3.2, 7.94, 36.63], [-0.8, 6.88, 36.63], [-3.5, 10.76, 36.65], [-4.76, 7.94, 34.55], [-2.6, 9.35, 34.54], [-0.16, 8.26, 34.54], [-2.37, 6.59, 34.49], [-1.09, 9.42, 32.4], [-3.25, 8.02, 32.45], [-0.7, 6.85, 32.4], [-3.48, 10.79, 32.47], [-4.79, 7.91, 30.43], [-2.66, 9.42, 30.38], [-0.16, 8.21, 30.31], [-2.38, 6.61, 30.32], [-1.15, 9.42, 28.35], [-3.37, 8.09, 28.37], [-0.9, 6.85, 28.09], [-3.44, 10.84, 28.1], [0.25, 5.73, 38.66], [2.45, 7.1, 38.66], [-3.2, 14.95, 38.66], [-5.37, 13.26, 38.98], [-4.05, 16.21, 36.61], [1.8, 5.72, 36.63], [-3.8, 13.55, 36.63], [1.5, 8.54, 36.65], [0.24, 5.72, 34.55], [2.4, 7.13, 34.54], [-3.15, 14.93, 34.54], [-5.37, 13.26, 34.49], [-4.16, 16.02, 32.44], [1.69, 5.74, 32.37], [-3.74, 13.51, 32.4], [1.51, 8.55, 32.43], [0.21, 5.68, 30.18], [2.32, 7.11, 30.3], [-3.08, 14.89, 30.36], [-5.4, 13.27, 30.17], [-4.06, 16.15, 28.39], [1.82, 5.78, 27.94], [-3.58, 13.54, 28.31], [1.49, 8.63, 28.23], [2.25, 10.18, 38.66], [0.45, 2.65, 38.66], [-5.2, 10.5, 38.66], [-7.37, 8.81, 38.98], [-6.05, 11.76, 36.61], [-0.2, 1.27, 36.63], [-5.8, 9.1, 36.63], [-0.5, 4.09, 36.65], [2.24, 10.17, 34.55], [0.4, 2.68, 34.54], [-5.15, 10.48, 34.54], [-7.37, 8.81, 34.49], [-6.06, 11.7, 32.4], [-0.28, 1.37, 32.46], [-5.66, 9.15, 32.46], [-0.49, 4.11, 32.42], [2.24, 10.22, 30.36], [0.48, 2.64, 30.38], [-5.08, 10.5, 30.3], [-7.38, 8.75, 30.48], [-6.04, 11.5, 27.92], [-0.2, 1.2, 28.4], [-5.79, 9.02, 28.37], [-0.41, 3.91, 28.26]], "relaxed_positions_A": [[-2.0, 9.52, 7.15], [-3.99, 6.87, 7.1], [0.0, 11.25, 7.59], [-2.0, 13.17, 7.58], [-4.0, 11.35, 10.24], [-6.0, 8.73, 10.33], [-2.0, 13.26, 10.34], [-4.0, 6.2, 10.55], [-2.0, 13.21, 13.13], [0.0, 10.61, 13.36], [-4.0, 6.16, 13.36], [-6.0, 8.01, 13.59], [-4.0, 15.01, 16.09], [-2.0, 12.41, 16.32], [-6.0, 7.96, 16.32], [0.0, 9.81, 16.55], [-6.0, 7.91, 19.05], [-4.0, 5.31, 19.28], [0.0, 9.76, 19.28], [-2.0, 11.6, 19.51], [-4.0, 9.72, 22.01], [-6.01, 7.11, 22.18], [-2.0, 11.58, 22.23], [-3.97, 4.52, 22.5], [-2.0, 11.5, 24.92], [-4.02, 8.89, 25.17], [-4.0, 13.29, 25.25], [-1.96, 15.14, 25.23], [-6.0, 9.52, 7.15], [-3.99, 15.77, 7.1], [-4.0, 11.25, 7.59], [-6.0, 13.17, 7.58], [0.0, 2.45, 10.24], [2.0, 8.73, 10.33], [-6.0, 13.26, 10.34], [-4.0, 15.1, 10.55], [-6.0, 13.21, 13.13], [-4.0, 10.61, 13.36], [-4.0, 15.06, 13.36], [2.0, 8.01, 13.59], [0.0, 6.11, 16.09], [-6.0, 12.41, 16.32], [2.0, 7.96, 16.32], [-4.0, 9.81, 16.55], [2.0, 7.91, 19.05], [-4.0, 14.21, 19.28], [-4.0, 9.76, 19.28], [-6.0, 11.6, 19.51], [0.01, 0.82, 22.02], [2.02, 7.13, 22.33], [-6.0, 11.56, 22.25], [-4.01, 13.42, 22.51], [-6.0, 11.48, 24.96], [-7.98, 8.92, 25.29], [0.03, 4.38, 25.19], [1.98, 6.18, 25.58], [2.0, 9.52, 7.15], [0.01, 6.87, 7.1], [0.0, 2.35, 7.59], [-2.0, 4.27, 7.58], [0.0, 11.35, 10.24], [-2.0, 8.73, 10.33], [-2.0, 4.36, 10.34], [-0.0, 6.2, 10.55], [-2.0, 4.31, 13.13], [0.0, 1.71, 13.36], [0.0, 6.16, 13.36], [-2.0, 8.01, 13.59], [-4.0, 6.11, 16.09], [-2.0, 3.51, 16.32], [-2.0, 7.96, 16.32], [0.0, 0.91, 16.55], [-2.0, 7.91, 19.05], [0.0, 5.31, 19.28], [0.0, 0.86, 19.28], [-2.0, 2.7, 19.51], [-0.01, 9.71, 22.0], [-2.01, 7.14, 22.33], [-2.0, 2.65, 22.24], [-0.01, 4.54, 22.5], [-2.01, 2.57, 24.92], [-0.09, 8.93, 25.16], [0.0, 13.23, 25.2], [-2.01, 6.16, 25.99], [-2.75, 12.39, 38.67], [-0.56, 13.76, 38.67], [-2.2, 3.81, 38.67], [-0.37, 11.03, 38.99], [-3.06, 5.07, 36.62], [-1.2, 12.38, 36.64], [1.2, 11.32, 36.64], [-5.5, 6.3, 36.66], [-2.76, 12.38, 34.56], [-0.6, 13.79, 34.55], [-2.16, 3.8, 34.55], [-0.37, 11.03, 34.5], [-3.09, 4.97, 32.42], [-1.27, 12.48, 32.44], [1.31, 11.35, 32.44], [-5.5, 6.34, 32.46], [-2.75, 12.29, 30.35], [-0.63, 13.84, 30.32], [-2.15, 3.88, 30.26], [-0.34, 11.02, 30.34], [-3.07, 5.08, 28.04], [-1.14, 12.51, 28.22], [1.21, 11.38, 28.17], [-5.56, 6.34, 27.86], [-4.75, 7.94, 38.67], [-2.56, 9.31, 38.67], [-0.2, 8.26, 38.67], [-2.37, 6.58, 38.99], [-1.06, 9.52, 36.62], [-3.2, 7.93, 36.64], [-0.8, 6.87, 36.64], [-3.5, 10.75, 36.66], [-4.76, 7.93, 34.56], [-2.6, 9.34, 34.55], [-0.16, 8.25, 34.55], [-2.37, 6.58, 34.5], [-1.1, 9.39, 32.42], [-3.24, 8.01, 32.45], [-0.7, 6.85, 32.39], [-3.48, 10.79, 32.49], [-4.79, 7.91, 30.42], [-2.66, 9.41, 30.38], [-0.19, 8.2, 30.29], [-2.4, 6.59, 30.31], [-1.12, 9.49, 28.33], [-3.35, 8.11, 28.36], [-0.96, 6.88, 28.05], [-3.45, 10.82, 28.11], [0.24, 5.72, 38.67], [2.44, 7.09, 38.67], [-3.2, 14.94, 38.67], [-5.37, 13.25, 38.99], [-4.06, 16.19, 36.62], [1.8, 5.71, 36.64], [-3.8, 13.54, 36.64], [1.49, 8.52, 36.66], [0.24, 5.71, 34.56], [2.4, 7.12, 34.55], [-3.16, 14.92, 34.55], [-5.37, 13.25, 34.5], [-4.17, 15.99, 32.44], [1.69, 5.75, 32.38], [-3.73, 13.51, 32.4], [1.51, 8.55, 32.42], [0.19, 5.69, 30.14], [2.32, 7.07, 30.28], [-3.08, 14.88, 30.34], [-5.42, 13.26, 30.21], [-4.02, 16.2, 28.36], [1.95, 5.75, 27.89], [-3.64, 13.52, 28.3], [1.51, 8.62, 28.25], [2.24, 10.17, 38.67], [0.44, 2.64, 38.67], [-5.2, 10.49, 38.67], [-7.37, 8.8, 38.99], [-6.06, 11.74, 36.62], [-0.2, 1.26, 36.64], [-5.8, 9.09, 36.64], [-0.5, 4.07, 36.66], [2.24, 10.16, 34.56], [0.4, 2.67, 34.55], [-5.16, 10.47, 34.55], [-7.37, 8.8, 34.5], [-6.06, 11.68, 32.42], [-0.27, 1.39, 32.47], [-5.66, 9.16, 32.47], [-0.5, 4.11, 32.42], [2.26, 10.25, 30.36], [0.49, 2.63, 30.38], [-5.06, 10.49, 30.31], [-7.39, 8.75, 30.49], [-6.02, 11.55, 28.07], [-0.17, 1.19, 28.38], [-5.79, 9.02, 28.36], [-0.41, 3.9, 28.24]], "largest_force_eV_per_A": 0.033}, "run_times": ["structure search with the learned potential PET-MAD and D3 (180 atoms): 264 s on 16 vCPUs (AMD EPYC).", "r²SCAN+rVV10 potentials and edges of a bulk crystal in our DFT code (4 atoms): 11 s on 16 vCPUs (Intel Xeon).", "HSE06 band edges of a bulk crystal in our DFT code (4 atoms): 19 s on 16 vCPUs (AMD EPYC).", "r²SCAN+rVV10 relaxation of a slab in our DFT code, 3 runs (84 to 180 atoms): 165 to 718 s each on 16 vCPUs (AMD EPYC, Intel Xeon).", "r²SCAN+rVV10 single point of a slab in our DFT code (180 atoms): 965 s on 60 vCPUs (Intel Xeon).", "r²SCAN+rVV10 single point of a slab in our DFT code, 2 runs (84 to 96 atoms): 162 to 173 s each on 16 vCPUs (AMD EPYC)."]}